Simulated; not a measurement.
{"material": "P4/nmm HfSiS(001) on Pmn2₁ Cu₂ZnSiS₄(010)", "family": "metals on semiconductors and insulators", "design": {"substrate": "Cu2ZnSiS4", "film": "HfSiS", "fit": 1}, "method": "One abrupt interface between two stoichiometric slabs in vacuum, at 0 K, with the film strained to the substrate. Indices are on the axes of each space group's standard setting. Each crystal was relaxed beforehand in r²SCAN+rVV10 in VASP. The learned potential PET-MAD ranked its faces and endings, and with D3 chose the arrangement, and but for magnetic metals and some other magnets set the film's thinning and inner displacements and each slab's far face, which DFT holds as they are. r²SCAN+rVV10 in our DFT code (PAW, 480 eV, dipole correction) relaxed up to 6 Å on each side of the interface, and the same atoms of each slab alone, for up to three pairs of endings. The values are those of the pair with the highest work of separation less the cost of its two cuts, which is the potential's less what the bare slabs gain in DFT. Band edges are those of the unstrained bulk crystals in HSE06, plus any spin–orbit shift from r²SCAN in VASP, lined up by the atoms' potentials in each slab's middle, and followed to the interface along any field there.", "check_against_measurements": {"summary": "The barriers were compared with published measurements on 249 pairs, whatever face was measured and with a pair's two barriers related by its measured gap, and were 0.45 eV off for electrons and 0.53 for holes (root mean square), with the largest misses on wide gaps. Their differences between two substrates under one metal beat predicting none, though for electrons only narrowly without the gaps of over 5 eV, but those between two metals on one substrate didn't: they were 0.44 eV off against 0.38, though 70% of those measured at 0.2 eV or more had the right sign. The works were compared with those of 62 pairs, mostly from liquid drops on ceramics or glass and then raised by 28% (the median by which the solid metals' calculated surface energies exceed their liquids' measured surface tensions), and were 0.76 J/m² too high on average, most of all on nitrides, SiC and diamond, and their differences were worse than predicting none (1.04 against 0.54 J/m²). The dipole is unchecked. Where two metals' barriers were calculated to differ by 0.65 eV or more, the measured difference was typically a third of that, so a ranking of metals is the calculation's, and may not hold in real contacts. The 25 electron barriers that were calculated at 0.6 eV or less, with 1.5 eV or more for holes, were 0.5 eV too low on average. About a fifth of the library was added after this comparison: most of its magnets, ordered alloys and semimetals, every crystal of over 24 atoms, and those with Pr, Nd or a noble gas. Eleven electron barriers with those metals, seven of them Cr's, were then 0.77 eV off, or 0.43 without Cr on BN, which was 2.2 eV too low. Three more were stopped unfinished.", "properties": {"electron barrier": {"bar": "missed, with an error in a change of substrate of 0.63 eV, against a bar of 0.40 and 1.31 for predicting no change", "least_change_taken_as_resolved": "0.65 eV"}, "hole barrier": {"bar": "missed, with an error in a change of substrate of 0.80 eV, against a bar of 0.40 and 1.71 for predicting no change", "least_change_taken_as_resolved": "0.8 eV"}}, "failed": {"a barrier's change between two metals on one substrate": "an error of 0.44 eV, against a bar of 0.40 and 0.38 for predicting no change", "work of separation": "an error in a change of 1.04 J/m², against a bar of 0.45 and 0.54 for predicting no change"}}, "known_limit": "Against measurements of liquid metals on crystals with a gap, this method's works of separation did worse than predicting no change. They are those of ideal, clean faces, and can be many times the measured ones, above all on diamond, SiC and nitrides.", "warnings": ["Nothing tests how far the two crystals would react in time, or whether this interface could be grown. Other faces, endings or oxygen contents can give very different values."], "caution": "Some of these results are doubtful; see the notes after them.", "substrate": {"formula": "Cu2ZnSiS4", "space_group": "Pmn2_1", "lattice_lengths_A": [7.283, 6.384, 6.099], "face": "(010)", "cells_in_the_ending": 1, "outer_planes_before_relaxing": "Cu₂S₂, ZnSiS₂ at 1.1 Å", "on_the_relaxed_bare_face": "each element's outermost atom lies at a depth of 0.0 Å for S, 0.7 Å for Cu, 1.1 Å for Si and 1.2 Å for Zn", "hse06_gap_eV": 2.7, "r2scan_rvv10_gap_without_spin_orbit_coupling_eV": 1.81, "spin_orbit_coupling_included": true, "bare_ionisation_energy_eV": 5.8, "bare_electron_affinity_eV": 3.1}, "film": {"formula": "HfSiS", "space_group": "P4/nmm", "lattice_lengths_A": [3.515, 3.515, 7.999], "face": "(001)", "cells_in_the_ending": 1, "outer_planes_before_relaxing": "S, Hf at 0.9 Å", "on_the_relaxed_bare_face": "each element's outermost atom lies at a depth of 0.0 Å for S, 0.9 Å for Hf and 3.0 Å for Si", "note": "The lattice lengths are the unstrained crystal's, and the bare levels the strained film's.", "bare_work_function_eV": 4.78}, "fit": "10 cells of HfSiS(001) on 3 of Cu₂ZnSiS₄(010), with [100] along [100], in 133.2 Å² and 264 atoms; the film is strained by +4.1% and +3.6% in the plane and −2.2% along its normal", "values": {"electron_barrier_eV": 1.52, "hole_barrier_eV": 1.18, "work_of_separation_J_per_m2": 0.36, "shortest_distance_across_A": 2.32, "interface_dipole_eV": 0.15}, "standard_errors": {}, "definitions": {"electron_barrier_eV": "The substrate's conduction edge less the Fermi level.", "hole_barrier_eV": "The Fermi level less the substrate's valence edge.", "work_of_separation_J_per_m2": "The energy to part the interface into two relaxed slabs, with the film still strained.", "shortest_distance_across_A": "The shortest distance between an atom of the substrate and one of the film.", "interface_dipole_eV": "How far joining raises the film's levels against the substrate's, from where a common vacuum level puts them."}, "search": ["the learned potential PET-MAD, with D3's dispersion, relaxed 32 placings, and has a work of separation of 0.40 J/m² for this one", "Cu₂ZnSiS₄ ends, before relaxing and in one cell of its face, in Cu₂S₂, ZnSiS₂ at 1.1 Å", "HfSiS ends, before relaxing and in one cell of its face, in S, Hf at 0.9 Å"], "other_endings": [], "bonding": "shortest distance across 2.32 Å (S–Cu, the film's atom first); contacts within 1.17 times their covalent radii and 0.7 Å of both atoms' shortest: S–Cu 3.0 per nm² at 2.32–2.77 Å, Hf–S 2.3 per nm² at 3.00–3.25 Å", "structure": {"cell_A": [[0.0, 7.283, 0.0], [-18.296, 0.0, 0.0], [0.0, 0.0, 48.0]], "symbols": "S S Cu Cu S Si Zn S S Zn Si S Cu Cu S S S S Cu Cu S Si Zn S S Zn Si S Cu Cu S S S S Cu Cu S Si Zn S S Zn Si S Cu Cu S S S S Cu Cu S Si Zn S S Zn Si S Cu Cu S S S S Cu Cu S Si Zn S S Zn Si S Cu Cu S S S S Cu Cu S Si Zn S S Zn Si S Cu Cu S S S S Cu Cu S Si Zn S S Zn Si S Cu Cu S S S S Cu Cu S Si Zn S S Zn Si S Cu Cu S S S S Cu Cu S Si Zn S S Zn Si S Cu Cu S S S Hf Si Si Hf S S Hf Si Si Hf S S Hf Si Si Hf S S Hf Si Si Hf S S Hf Si Si Hf S S Hf Si Si Hf S S Hf Si Si Hf S S Hf Si Si Hf S S Hf Si Si Hf S S Hf Si Si Hf S S Hf Si Si Hf S S Hf Si Si Hf S S Hf Si Si Hf S S Hf Si Si Hf S S Hf Si Si Hf S S Hf Si Si Hf S S Hf Si Si Hf S S Hf Si Si Hf S S Hf Si Si Hf S S Hf Si Si Hf S", "substrate_atoms": 144, "positions_from_the_learned_potential_A": [[-11.49, 1.73, 7.42], [-11.48, 5.56, 7.42], [-9.41, 1.82, 8.11], [-9.41, 5.46, 8.11], [-8.18, 7.28, 8.44], [-12.12, 0.0, 8.5], [-12.06, 3.65, 8.64], [-8.34, 3.64, 8.78], [-11.44, 0.0, 10.55], [-9.1, 0.0, 10.6], [-9.1, 3.64, 10.78], [-11.24, 3.64, 10.82], [-6.1, 1.79, 11.74], [-6.1, 5.5, 11.73], [-8.37, 1.9, 11.8], [-8.37, 5.39, 11.8], [-11.43, 1.73, 13.9], [-11.43, 5.55, 13.9], [-9.17, 1.84, 13.94], [-9.17, 5.44, 13.94], [-8.19, 0.0, 14.88], [-12.15, 0.0, 14.94], [-12.16, 3.64, 15.06], [-8.4, 3.64, 15.11], [-11.44, 0.0, 16.96], [-9.11, 0.0, 17.0], [-9.1, 3.64, 17.12], [-11.24, 3.64, 17.19], [-6.12, 1.8, 18.13], [-6.12, 5.48, 18.13], [-8.38, 1.91, 18.17], [-8.38, 5.37, 18.17], [-11.41, 1.66, 20.26], [-11.41, 5.51, 20.25], [-9.16, 1.88, 20.32], [-9.15, 5.46, 20.31], [-8.18, 0.03, 21.23], [-12.18, 7.22, 21.29], [-12.2, 3.59, 21.32], [-8.37, 3.67, 21.47], [-11.49, 7.06, 23.31], [-9.21, 0.11, 23.3], [-9.2, 3.7, 23.43], [-11.3, 3.42, 23.44], [-6.35, 1.88, 24.22], [-6.4, 5.5, 24.14], [-8.55, 2.0, 24.55], [-8.6, 5.48, 24.49], [-5.39, 1.73, 7.42], [-5.38, 5.56, 7.42], [-3.31, 1.82, 8.11], [-3.31, 5.46, 8.11], [-2.08, 7.28, 8.44], [-6.02, 0.0, 8.5], [-5.96, 3.65, 8.64], [-2.25, 3.64, 8.78], [-5.34, 0.0, 10.55], [-3.0, 0.0, 10.6], [-3.0, 3.64, 10.78], [-5.14, 3.64, 10.82], [-0.01, 1.79, 11.74], [-0.01, 5.5, 11.73], [-2.27, 1.9, 11.8], [-2.27, 5.39, 11.8], [-5.33, 1.73, 13.9], [-5.33, 5.55, 13.9], [-3.07, 1.84, 13.94], [-3.07, 5.44, 13.94], [-2.1, 0.0, 14.88], [-6.05, 0.0, 14.94], [-6.06, 3.64, 15.06], [-2.3, 3.64, 15.11], [-5.35, 0.0, 16.96], [-3.01, 0.0, 17.0], [-3.0, 3.64, 17.12], [-5.14, 3.64, 17.19], [-0.02, 1.8, 18.13], [-0.02, 5.48, 18.13], [-2.28, 1.91, 18.17], [-2.28, 5.37, 18.17], [-5.31, 1.77, 20.3], [-5.31, 5.59, 20.3], [-3.03, 1.88, 20.35], [-3.04, 5.47, 20.35], [-2.11, 0.03, 21.35], [-6.05, 0.04, 21.33], [-6.03, 3.68, 21.49], [-2.3, 3.69, 21.6], [-5.35, 0.06, 23.38], [-2.99, 0.16, 23.5], [-2.97, 3.77, 23.63], [-5.15, 3.7, 23.67], [-18.22, 1.55, 24.61], [-18.28, 5.18, 24.47], [-2.19, 2.06, 24.67], [-2.22, 5.54, 24.61], [-17.58, 1.73, 7.42], [-17.58, 5.56, 7.42], [-15.51, 1.82, 8.11], [-15.51, 5.46, 8.11], [-14.28, 7.28, 8.44], [-18.22, 0.0, 8.5], [-18.16, 3.65, 8.64], [-14.44, 3.64, 8.78], [-17.54, 0.0, 10.55], [-15.2, 0.0, 10.6], [-15.2, 3.64, 10.78], [-17.34, 3.64, 10.82], [-12.2, 1.79, 11.74], [-12.2, 5.5, 11.73], [-14.47, 1.9, 11.8], [-14.47, 5.39, 11.8], [-17.52, 1.73, 13.9], [-17.52, 5.55, 13.9], [-15.26, 1.84, 13.94], [-15.26, 5.44, 13.94], [-14.29, 0.0, 14.88], [-18.25, 0.0, 14.94], [-18.26, 3.64, 15.06], [-14.49, 3.64, 15.11], [-17.54, 0.0, 16.96], [-15.21, 0.0, 17.0], [-15.2, 3.64, 17.12], [-17.34, 3.64, 17.19], [-12.22, 1.8, 18.13], [-12.22, 5.48, 18.13], [-14.48, 1.91, 18.17], [-14.48, 5.37, 18.17], [-17.57, 1.68, 20.32], [-17.59, 5.5, 20.3], [-15.32, 1.81, 20.28], [-15.34, 5.44, 20.27], [-14.3, 7.26, 21.13], [-18.26, 7.23, 21.39], [-18.24, 3.59, 21.53], [-14.52, 3.63, 21.34], [-17.46, 7.08, 23.37], [-15.11, 0.04, 23.28], [-15.06, 3.63, 23.4], [-17.21, 3.4, 23.61], [-12.09, 1.54, 24.68], [-12.18, 5.1, 24.73], [-14.31, 1.91, 24.38], [-14.38, 5.4, 24.33], [-9.41, 2.14, 40.58], [-7.58, 0.32, 39.66], [-9.42, 0.32, 37.56], [-7.59, 2.14, 37.56], [-9.41, 2.14, 35.46], [-7.59, 0.32, 34.62], [-9.41, 2.14, 32.72], [-7.59, 0.32, 31.88], [-9.42, 0.32, 29.74], [-7.58, 2.13, 29.79], [-9.34, 2.13, 27.64], [-7.49, 0.26, 26.84], [-5.75, 2.14, 40.58], [-3.93, 0.32, 39.66], [-5.76, 0.32, 37.56], [-3.93, 2.14, 37.56], [-5.76, 2.14, 35.46], [-3.93, 0.32, 34.62], [-5.76, 2.14, 32.72], [-3.93, 0.32, 31.88], [-5.75, 0.31, 29.82], [-3.92, 2.13, 29.79], [-5.74, 2.11, 27.74], [-3.99, 0.28, 26.79], [-2.1, 2.14, 40.58], [-0.27, 0.32, 39.66], [-2.1, 0.32, 37.56], [-0.27, 2.14, 37.56], [-2.1, 2.14, 35.46], [-0.27, 0.32, 34.62], [-2.1, 2.14, 32.72], [-0.27, 0.32, 31.88], [-2.1, 0.32, 29.75], [-0.29, 2.15, 29.77], [-2.14, 2.14, 27.62], [-0.18, 0.41, 26.71], [-16.73, 2.14, 40.58], [-14.9, 0.32, 39.66], [-16.73, 0.32, 37.56], [-14.91, 2.14, 37.56], [-16.73, 2.14, 35.46], [-14.9, 0.32, 34.62], [-16.73, 2.14, 32.72], [-14.9, 0.32, 31.88], [-16.75, 0.33, 29.8], [-14.91, 2.14, 29.81], [-16.73, 2.15, 27.73], [-14.95, 0.28, 26.89], [-13.07, 2.14, 40.58], [-11.24, 0.32, 39.66], [-13.08, 0.32, 37.56], [-11.25, 2.14, 37.56], [-13.07, 2.14, 35.46], [-11.24, 0.32, 34.62], [-13.07, 2.14, 32.72], [-11.24, 0.32, 31.88], [-13.07, 0.34, 29.78], [-11.24, 2.16, 29.74], [-13.13, 2.17, 27.68], [-11.3, 0.52, 26.65], [-9.41, 5.78, 40.58], [-7.58, 3.96, 39.66], [-9.42, 3.96, 37.56], [-7.59, 5.78, 37.56], [-9.41, 5.78, 35.46], [-7.59, 3.96, 34.62], [-9.41, 5.78, 32.72], [-7.59, 3.96, 31.88], [-9.42, 3.96, 29.75], [-7.58, 5.78, 29.8], [-9.34, 5.76, 27.65], [-7.47, 3.92, 26.91], [-5.75, 5.78, 40.58], [-3.93, 3.96, 39.66], [-5.76, 3.96, 37.56], [-3.93, 5.78, 37.56], [-5.76, 5.78, 35.46], [-3.93, 3.96, 34.62], [-5.76, 5.78, 32.72], [-3.93, 3.96, 31.88], [-5.75, 3.95, 29.82], [-3.92, 5.78, 29.79], [-5.74, 5.76, 27.75], [-4.0, 3.93, 26.86], [-2.1, 5.78, 40.58], [-0.27, 3.96, 39.66], [-2.1, 3.96, 37.56], [-0.27, 5.78, 37.56], [-2.1, 5.78, 35.46], [-0.27, 3.96, 34.62], [-2.1, 5.78, 32.72], [-0.27, 3.96, 31.88], [-2.1, 3.96, 29.76], [-0.29, 5.79, 29.77], [-2.15, 5.76, 27.63], [-0.19, 4.06, 26.77], [-16.73, 5.78, 40.58], [-14.9, 3.96, 39.66], [-16.73, 3.96, 37.56], [-14.91, 5.78, 37.56], [-16.73, 5.78, 35.46], [-14.9, 3.96, 34.62], [-16.73, 5.78, 32.72], [-14.9, 3.96, 31.88], [-16.75, 3.97, 29.81], [-14.91, 5.79, 29.81], [-16.72, 5.79, 27.74], [-14.97, 3.93, 26.95], [-13.07, 5.78, 40.58], [-11.24, 3.96, 39.66], [-13.08, 3.96, 37.56], [-11.25, 5.78, 37.56], [-13.07, 5.78, 35.46], [-11.24, 3.96, 34.62], [-13.07, 5.78, 32.72], [-11.24, 3.96, 31.88], [-13.07, 3.98, 29.78], [-11.24, 5.8, 29.74], [-13.13, 5.81, 27.69], [-11.31, 4.16, 26.71]], "relaxed_positions_A": [[-11.49, 1.73, 7.42], [-11.48, 5.56, 7.42], [-9.41, 1.82, 8.11], [-9.41, 5.46, 8.11], [-8.18, 7.28, 8.44], [-12.12, 0.0, 8.5], [-12.06, 3.65, 8.64], [-8.34, 3.64, 8.78], [-11.44, 0.0, 10.55], [-9.1, 0.0, 10.6], [-9.1, 3.64, 10.78], [-11.24, 3.64, 10.82], [-6.1, 1.79, 11.74], [-6.1, 5.5, 11.73], [-8.37, 1.9, 11.8], [-8.37, 5.39, 11.8], [-11.43, 1.73, 13.9], [-11.43, 5.55, 13.9], [-9.17, 1.84, 13.94], [-9.17, 5.44, 13.94], [-8.19, 0.0, 14.88], [-12.15, 0.0, 14.94], [-12.16, 3.64, 15.06], [-8.4, 3.64, 15.11], [-11.44, 0.0, 16.96], [-9.11, 0.0, 17.0], [-9.1, 3.64, 17.12], [-11.24, 3.64, 17.19], [-6.12, 1.8, 18.13], [-6.12, 5.48, 18.13], [-8.38, 1.91, 18.17], [-8.38, 5.37, 18.17], [-11.4, 1.67, 20.25], [-11.41, 5.5, 20.24], [-9.16, 1.86, 20.32], [-9.15, 5.47, 20.32], [-8.18, 0.03, 21.24], [-12.16, 7.22, 21.29], [-12.2, 3.59, 21.33], [-8.37, 3.67, 21.47], [-11.49, 7.05, 23.29], [-9.21, 0.11, 23.31], [-9.2, 3.7, 23.44], [-11.3, 3.41, 23.44], [-6.36, 1.89, 24.13], [-6.41, 5.5, 24.1], [-8.53, 1.99, 24.55], [-8.59, 5.48, 24.5], [-5.39, 1.73, 7.42], [-5.38, 5.56, 7.42], [-3.31, 1.82, 8.11], [-3.31, 5.46, 8.11], [-2.08, 7.28, 8.44], [-6.02, 0.0, 8.5], [-5.96, 3.65, 8.64], [-2.25, 3.64, 8.78], [-5.34, 0.0, 10.55], [-3.0, 0.0, 10.6], [-3.0, 3.64, 10.78], [-5.14, 3.64, 10.82], [-0.01, 1.79, 11.74], [-0.01, 5.5, 11.73], [-2.27, 1.9, 11.8], [-2.27, 5.39, 11.8], [-5.33, 1.73, 13.9], [-5.33, 5.55, 13.9], [-3.07, 1.84, 13.94], [-3.07, 5.44, 13.94], [-2.1, 0.0, 14.88], [-6.05, 0.0, 14.94], [-6.06, 3.64, 15.06], [-2.3, 3.64, 15.11], [-5.35, 0.0, 16.96], [-3.01, 0.0, 17.0], [-3.0, 3.64, 17.12], [-5.14, 3.64, 17.19], [-0.02, 1.8, 18.13], [-0.02, 5.48, 18.13], [-2.28, 1.91, 18.17], [-2.28, 5.37, 18.17], [-5.31, 1.77, 20.29], [-5.31, 5.58, 20.29], [-3.03, 1.88, 20.36], [-3.04, 5.47, 20.35], [-2.1, 0.03, 21.35], [-6.04, 0.04, 21.32], [-6.03, 3.68, 21.48], [-2.3, 3.68, 21.59], [-5.34, 0.06, 23.37], [-2.97, 0.15, 23.51], [-2.96, 3.77, 23.63], [-5.15, 3.71, 23.66], [-18.23, 1.56, 24.66], [-18.3, 5.23, 24.32], [-2.2, 2.05, 24.67], [-2.21, 5.53, 24.62], [-17.58, 1.73, 7.42], [-17.58, 5.56, 7.42], [-15.51, 1.82, 8.11], [-15.51, 5.46, 8.11], [-14.28, 7.28, 8.44], [-18.22, 0.0, 8.5], [-18.16, 3.65, 8.64], [-14.44, 3.64, 8.78], [-17.54, 0.0, 10.55], [-15.2, 0.0, 10.6], [-15.2, 3.64, 10.78], [-17.34, 3.64, 10.82], [-12.2, 1.79, 11.74], [-12.2, 5.5, 11.73], [-14.47, 1.9, 11.8], [-14.47, 5.39, 11.8], [-17.52, 1.73, 13.9], [-17.52, 5.55, 13.9], [-15.26, 1.84, 13.94], [-15.26, 5.44, 13.94], [-14.29, 0.0, 14.88], [-18.25, 0.0, 14.94], [-18.26, 3.64, 15.06], [-14.49, 3.64, 15.11], [-17.54, 0.0, 16.96], [-15.21, 0.0, 17.0], [-15.2, 3.64, 17.12], [-17.34, 3.64, 17.19], [-12.22, 1.8, 18.13], [-12.22, 5.48, 18.13], [-14.48, 1.91, 18.17], [-14.48, 5.37, 18.17], [-17.56, 1.69, 20.3], [-17.58, 5.5, 20.3], [-15.32, 1.82, 20.28], [-15.33, 5.45, 20.28], [-14.29, 7.27, 21.13], [-18.25, 7.24, 21.37], [-18.24, 3.59, 21.54], [-14.52, 3.63, 21.34], [-17.44, 7.13, 23.35], [-15.09, 0.04, 23.29], [-15.05, 3.63, 23.41], [-17.21, 3.4, 23.62], [-12.1, 1.51, 24.68], [-12.2, 5.03, 24.79], [-14.31, 1.92, 24.4], [-14.37, 5.41, 24.35], [-9.42, 2.15, 40.68], [-7.59, 0.33, 39.76], [-9.42, 0.33, 37.67], [-7.59, 2.15, 37.66], [-9.42, 2.15, 35.56], [-7.59, 0.33, 34.72], [-9.42, 2.15, 32.82], [-7.59, 0.33, 31.98], [-9.42, 0.33, 29.81], [-7.6, 2.14, 29.86], [-9.35, 2.15, 27.69], [-7.49, 0.26, 26.89], [-5.76, 2.15, 40.68], [-3.93, 0.33, 39.76], [-5.76, 0.33, 37.67], [-3.93, 2.15, 37.66], [-5.76, 2.15, 35.56], [-3.93, 0.33, 34.72], [-5.76, 2.15, 32.82], [-3.93, 0.33, 31.98], [-5.75, 0.32, 29.89], [-3.91, 2.14, 29.86], [-5.74, 2.12, 27.81], [-4.02, 0.28, 26.83], [-2.1, 2.15, 40.68], [-0.27, 0.33, 39.76], [-2.1, 0.33, 37.67], [-0.28, 2.15, 37.66], [-2.1, 2.15, 35.56], [-0.27, 0.33, 34.72], [-2.1, 2.15, 32.82], [-0.27, 0.33, 31.98], [-2.1, 0.33, 29.81], [-0.29, 2.15, 29.83], [-2.14, 2.16, 27.67], [-0.18, 0.42, 26.75], [-16.74, 2.15, 40.68], [-14.91, 0.33, 39.76], [-16.74, 0.33, 37.67], [-14.91, 2.15, 37.66], [-16.74, 2.15, 35.56], [-14.91, 0.33, 34.72], [-16.74, 2.15, 32.82], [-14.91, 0.33, 31.98], [-16.75, 0.33, 29.88], [-14.91, 2.15, 29.88], [-16.73, 2.16, 27.79], [-14.97, 0.27, 26.94], [-13.08, 2.15, 40.68], [-11.25, 0.33, 39.76], [-13.08, 0.33, 37.67], [-11.25, 2.15, 37.66], [-13.08, 2.15, 35.56], [-11.25, 0.33, 34.72], [-13.08, 2.15, 32.82], [-11.25, 0.33, 31.98], [-13.07, 0.34, 29.85], [-11.24, 2.17, 29.81], [-13.14, 2.17, 27.74], [-11.33, 0.53, 26.68], [-9.42, 5.79, 40.68], [-7.59, 3.97, 39.76], [-9.42, 3.97, 37.67], [-7.59, 5.79, 37.66], [-9.42, 5.79, 35.56], [-7.59, 3.97, 34.72], [-9.42, 5.79, 32.82], [-7.59, 3.97, 31.98], [-9.42, 3.97, 29.82], [-7.6, 5.78, 29.87], [-9.35, 5.78, 27.7], [-7.46, 3.92, 26.95], [-5.76, 5.79, 40.68], [-3.93, 3.97, 39.76], [-5.76, 3.97, 37.67], [-3.93, 5.79, 37.66], [-5.76, 5.79, 35.56], [-3.93, 3.97, 34.72], [-5.76, 5.79, 32.82], [-3.93, 3.97, 31.98], [-5.75, 3.96, 29.9], [-3.91, 5.79, 29.86], [-5.75, 5.77, 27.81], [-4.01, 3.94, 26.9], [-2.1, 5.79, 40.68], [-0.27, 3.97, 39.76], [-2.1, 3.97, 37.67], [-0.28, 5.79, 37.66], [-2.1, 5.79, 35.56], [-0.27, 3.97, 34.72], [-2.1, 5.79, 32.82], [-0.27, 3.97, 31.98], [-2.1, 3.97, 29.82], [-0.29, 5.8, 29.83], [-2.15, 5.76, 27.67], [-0.2, 4.05, 26.82], [-16.74, 5.79, 40.68], [-14.91, 3.97, 39.76], [-16.74, 3.97, 37.67], [-14.91, 5.79, 37.66], [-16.74, 5.79, 35.56], [-14.91, 3.97, 34.72], [-16.74, 5.79, 32.82], [-14.91, 3.97, 31.98], [-16.75, 3.97, 29.89], [-14.91, 5.79, 29.88], [-16.72, 5.78, 27.8], [-14.98, 3.93, 27.0], [-13.08, 5.79, 40.68], [-11.25, 3.97, 39.76], [-13.08, 3.97, 37.67], [-11.25, 5.79, 37.66], [-13.08, 5.79, 35.56], [-11.25, 3.97, 34.72], [-13.08, 5.79, 32.82], [-11.25, 3.97, 31.98], [-13.07, 3.98, 29.86], [-11.24, 5.81, 29.81], [-13.14, 5.81, 27.75], [-11.32, 4.17, 26.75]], "largest_force_eV_per_A": 0.067}, "notes_on_the_results": {"warnings": ["HfSiS has few states at its Fermi level, which its faces, strain or doping can therefore move, and it's calculated without spin–orbit coupling."]}, "run_times": ["structure search with the learned potential PET-MAD and D3 (264 atoms): 403 s on 16 vCPUs (AMD EPYC).", "r²SCAN+rVV10 potentials and edges of a bulk crystal in our DFT code (16 atoms): 27 s on 16 vCPUs (AMD EPYC).", "HSE06 band edges of a bulk crystal in our DFT code (16 atoms): 15 s on 16 vCPUs (AMD EPYC).", "r²SCAN+rVV10 relaxation of a slab in our DFT code, 3 runs (120 to 264 atoms): 82 to 2,903 s each on 16 vCPUs (AMD EPYC, Intel Xeon).", "r²SCAN+rVV10 single point of a slab in our DFT code (264 atoms): 690 s on 60 vCPUs (AMD EPYC).", "r²SCAN+rVV10 single point of a slab in our DFT code, 2 runs (120 to 144 atoms): 99 to 134 s each on 16 vCPUs (AMD EPYC, Intel Xeon)."]}